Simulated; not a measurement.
{"reaction": "IrCl3 + SiH2Cl2 → Ir(SiH2Cl)Cl4", "what": "Oxidative addition in the gas: the metal inserts into the Si–Cl bond of SiH2Cl2.", "about": "One reaction of two uncharged molecules in the gas. The first is a precursor for atomic layer or chemical vapour deposition, a fragment of one or the product of its earlier exchanges, and the other a co-reactant, etchant, by-product or radical that it may meet. Such reactions run where doses overlap, and are only analogues of those on a surface. The reaction was listed by rule, so the same pair may react faster in another way, and its molecules may never have been made. Each is taken as a monomer, though some, such as BH3 and many of Al's, dimerise. Formulas show which atoms are joined, and no multiple bonds.", "method": {"program": "PySCF 2.15.1, in Gaussian basis sets with density fitting. Elements beyond Kr have scalar-relativistic core potentials, and lighter ones no relativity.", "search": "The learned potential OrbMol-v2 searched each molecule's shapes, conformers and spins. It sought the path from random guesses with the bonds half made, and by drawing the free molecules together, and followed each saddle down on both sides. Isomers of one complex are taken to interconvert freely.", "structures": "The lowest few forms of each molecule and the lowest path's saddles were relaxed in ωB97X-D3(BJ), in def2-TZVP with def2-SVP on C and H. So were that path's intermediates, and the reactants' complex and the deepest one where the potential binds them by over 34 kJ/mol, in one whole spin. That functional also gave the harmonic vibrations (by finite differences), the dipoles, the Mayer bond orders and the Hirshfeld charges, whose free atoms are spherical, spin-restricted Hartree–Fock ones.", "energies": "Single points on those structures in def2-TZVPD, with no counterpoise correction. ωB97M-V is the main method, and each molecule has the spin that is lowest in it. Open shells are unrestricted, and so is a singlet saddle, pair's complex or molecule with a partly filled d shell, where ωB97X-D3(BJ) finds that lower. Those states were tested for stability only in that functional, from which the others start. The d⁰ molecules of Cr, Ru and Os were tested too, unless a doubt says otherwise, but are taken as open shells only where all four functionals prefer that by 8 kJ/mol or more, since exact exchange favours it. Other singlet molecules are restricted and untested. r²SCAN has no exact exchange, and usually puts barriers too low. Spin–orbit coupling is left out, but for the levels of free O, OH and halogen atoms, which are from separate first-order PBE0 runs in our DFT code.", "CCSD(T)": "On restricted Hartree–Fock orbitals with a frozen core, in def2-TZVPP, plus MP2's change on going to def2-QZVPP. It isn't extrapolated to a complete basis. Transition metals' outer s and p shells, and the d shells of Ga to Br and In to I, are correlated in these valence bases with no counterpoise correction, which overbinds their saddles and complexes (by up to 26 kJ/mol, or 39%, in a few tests in MP2).", "thermal_terms": "Ideal gases at 1 bar, of rigid rotors with unscaled harmonic vibrations, each in one conformer. The entropy of modes under about 100 cm⁻¹ is damped by Grimme's formula. All the methods share these terms.", "rates": "Transition-state theory from the free reactants over each saddle, with Eckart's tunnelling. That is in series with their meeting, as hard spheres 5 Å across, and with the products' parting, by detailed balance with such a meeting (or for a single product, with its falling apart at kT/h). They're forward rates, in the limit of high pressure, with any complex in a steady state. An error of 10 kJ/mol changes one eightfold at 300 °C. The shared entropies' error can be tenfold too, and isn't in the spread."}, "known_errors": ["Against measurements on small molecules, ωB97M-V missed three of our five marks. Its reaction enthalpies are off by 7 kJ/mol on average (8%) in 27 cases with no transition metal, which passed, and by 20 (24%) in 14 with one, which missed. Its 16 rates of abstraction are off threefold on average, which passed. Its 12 other rates are off twentyfold, and their changes between like cases by 106%, which missed. The worst are its only two of transition metals: Ti(NMe2)4 with NH3 is ten million times too slow, for no known reason, and Fe(CO)4 with H2, which changes spin, 20,000 times too fast. Its 20 activation energies are off by 7 kJ/mol (42%), which missed. In that order CCSD(T), which lacks that Ti case, is off by 6%, 16%, elevenfold, eightfold and 21%. Four more cases have no calculated rate. Nearly all the rates are of silanes and germanes, and none is of Mo, W, Ru, Rh or Ir, nor of an exchange between centres, a silylation, an addition to an oxo or a transfer of O.", "In 47 random cases with a rate, most of them small, a separate search from other random starts gave one over ten times higher in 1 (2%), by 300,000 times, and over ten times lower in 2.", "DFT refines only the potential's lowest saddle for a stage, unless that fails. "], "molecules": {"IrCl3": {"spin": "triplet", "other_spins_over_it_kJ_mol": {"singlet": {"ωB97M-V": 14.1, "PW6B95-D3(BJ)": 18.3, "PBE0-D3(BJ)": 24.4, "r²SCAN-D4": 32.8}}, "charges_e": ["Ir +0.28"], "dipole_D": 1.08, "symmetry_number": 2}, "SiH2Cl2": {"spin": "singlet", "reacting_bonds": ["Si–Cl 2.04 Å, order 1.18"], "charges_e": ["Si +0.35"], "dipole_D": 1.23, "symmetry_number": 2}, "Ir(SiH2Cl)Cl4": {"spin": "triplet", "other_spins_over_it_kJ_mol": {"singlet, as one determinant that mixes spins (⟨S²⟩ is 0.97 in ωB97M-V), so the pure spin's gap can be twice this": {"ωB97M-V": 22.8, "PW6B95-D3(BJ)": 18.3, "PBE0-D3(BJ)": 19.2, "r²SCAN-D4": 19.2}}, "reacting_bonds": ["Ir–Si 2.42 Å, order 0.68", "Ir–Cl 2.24 Å, order 0.99"], "charges_e": ["Ir +0.28"], "dipole_D": 1.52, "symmetry_number": 1}}, "the_parted_bond_in_the_product": "Si–Cl 3.97 Å, order 0.03", "reaction_enthalpy_at_298_K_kJ_mol": {"ωB97M-V": -7.5, "PW6B95-D3(BJ)": -26.6, "PBE0-D3(BJ)": -32.9, "r²SCAN-D4": -46.3, "CCSD(T)": -19.6, "range": "38.8 kJ/mol, 146% of their mean size", "signs": "agree"}, "of_which_zero_point_kJ_mol": 3.7, "reaction_entropy_at_298_K_J_mol_K": -174.4, "ωB97M-V_reaction_free_energy_at_1_bar_kJ_mol": {"100 °C": 58.3, "200 °C": 76.5, "300 °C": 94.6, "400 °C": 112.5}, "paths": [{"whole_spin": "triplet", "tries": 192, "path": "The lowest found. A lower one may exist.", "stages": [{"saddle_between": "the reactants' complex and the product, by descents in DFT", "imaginary_mode_cm-1": "119i", "enthalpy_over_the_free_reactants_at_298_K_kJ_mol": {"ωB97M-V": -3.3, "PW6B95-D3(BJ)": -14.8, "PBE0-D3(BJ)": -18.2, "r²SCAN-D4": -24.9, "CCSD(T)": 1.0, "range": "25.9 kJ/mol, 208% of their mean size", "signs": "too near zero to tell"}, "of_which_zero_point_kJ_mol": 3.1, "entropy_at_298_K_J_mol_K": -179.8, "parting": ["Si–Cl 2.22 Å, order 0.82"], "forming": ["Ir–Si 2.73 Å, order 0.35", "Ir–Cl 2.39 Å, order 0.47"], "charge_on_the_first_reactants_atoms_e": -0.11, "spin_on_them": 2.01, "structure_Å": "Ir 0.00 0.00 0.00; Cl 2.21 0.04 -0.20; Cl -2.19 0.22 0.24; Cl -0.10 -2.21 -0.15; Cl 0.18 0.27 -3.23; Si -0.14 1.87 -1.98; H 0.82 2.87 -2.46; H -1.57 2.22 -2.08; Cl 0.14 2.38 0.15"}], "lowest_complexes_found": [{"what": "an intermediate with both the old and the new bonds, off the path that was found", "enthalpy_over_the_free_reactants_at_298_K_kJ_mol": {"ωB97M-V": -39.7, "PW6B95-D3(BJ)": -41.1, "PBE0-D3(BJ)": -47.6, "r²SCAN-D4": -46.2, "range": "7.9 kJ/mol, 18% of their mean size", "signs": "agree"}, "entropy_at_298_K_J_mol_K": -164.6, "parting": ["Si–Cl 2.07 Å, order 1.05"], "forming": ["Ir–Si 2.58 Å, order 0.30", "Ir–Cl 2.56 Å, order 0.30"], "other_bonds_between_the_two": ["Ir–H 1.84 Å, order 0.24"], "charge_on_the_first_reactants_atoms_e": -0.28, "spin_on_them": 1.8}]}], "rates": {"°C": [100, 200, 300, 400], "log10_rate_constant_cm3_per_molecule_and_s": {"ωB97M-V": [-15.5, -15.4, -15.4, -15.3], "PW6B95-D3(BJ)": [-13.8, -14.1, -14.3, -14.4], "PBE0-D3(BJ)": [-13.3, -13.7, -14.0, -14.1], "r²SCAN-D4": [-12.4, -13.0, -13.4, -13.6], "CCSD(T)": [-16.0, -15.8, -15.7, -15.6], "range": [3.6, 2.8, 2.3, 2.0]}, "ωB97M-V_log10_chance_per_collision": [-5.9, -5.9, -5.9, -5.9], "ωB97M-V_limited_at_300_°C_by": "a saddle", "ωB97M-V_tunnelling_factor_at_the_highest_saddle": [1.0, 1.0, 1.0, 1.0]}, "doubts": ["A single product has to lose its energy in collisions, so at a reactor's low pressure the rate can be far lower, or the product may fall apart in another way.", "An open 5d shell has strong spin–orbit coupling, which is left out, and can move these energies by tens of kJ/mol.", "Some of these results are doubtful; see the notes after them."], "notes_on_the_results": {"doubts": ["In ωB97X-D3(BJ) Ir(SiH2Cl)Cl4 has a singlet form at least 158 kJ/mol lower, in which one Si–H bond has parted and a new Cl–Si bond has formed, so it may not last.", "CCSD(T) is unsure for the triplet saddle, whose T1 diagnostic is 0.067.", "Its highest saddle lies below the free reactants in electronic energy, where transition-state theory overstates the rate. No barrier was sought on the way into the complex before it.", "In the product an atom bridges the metal and a Si (Si–Cl 2.62 Å, order 0.37), which its formula doesn't show."]}, "run_times": ["search over shapes, conformers and spins, with the learned potential OrbMol-v2, 3 runs (4 to 9 atoms): 13 to 70 s each on 4 vCPUs (AMD EPYC, Intel Xeon).", "ωB97X-D3(BJ) relaxations and vibrations, and single points in four functionals, in PySCF, 2 runs (4 to 9 atoms): 2,136 to 3,033 s each on 16 vCPUs (AMD EPYC).", "ωB97X-D3(BJ) relaxations and vibrations, and single points in four functionals, in PySCF (5 atoms): 66 s on 4 vCPUs (AMD EPYC).", "search for a reaction's path, with the learned potential OrbMol-v2, 2 runs (9 atoms): 123 to 282 s each on 16 vCPUs (AMD EPYC, Intel Xeon).", "ωB97X-D3(BJ) saddle search and vibrations, and single points in four functionals, in PySCF, 2 runs (9 atoms): 6,876 to 7,284 s each on 8 vCPUs (AMD EPYC, Intel Xeon).", "ωB97X-D3(BJ) relaxation of a complex, in PySCF (9 atoms): 2,457 s on 8 vCPUs (Intel Xeon).", "ωB97X-D3(BJ) relaxation of a complex, its vibrations, and single points in four functionals, in PySCF (9 atoms): 1,357 s on 8 vCPUs (AMD EPYC).", "CCSD(T) in a triple-zeta basis, and MP2 in that and a quadruple-zeta one, in PySCF, 3 runs (9 atoms): 7,267 to 15,485 s each on 32 vCPUs (AMD EPYC, Intel Xeon).", "CCSD(T) in a triple-zeta basis, and MP2 in that and a quadruple-zeta one, in PySCF (4 atoms): 628 s on 8 vCPUs (AMD EPYC).", "CCSD(T) in a triple-zeta basis, and MP2 in that and a quadruple-zeta one, in PySCF (5 atoms): 63 s on 4 vCPUs (AMD EPYC)."]}